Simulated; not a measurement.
{"reaction": "Ir(acac)(cod) + CH3 → Ir(CH3C(O)CHC(CH2)O)(cod) + CH4", "what": "Abstraction in the gas: CH3 takes H from C.", "abbreviations": {"acac": "acetylacetonate, C5H7O2", "cod": "1,5-cyclooctadiene, C8H12"}, "about": "One reaction of two uncharged molecules in the gas. The first is a precursor for atomic layer or chemical vapour deposition, a fragment of one or the product of its earlier exchanges, and the other a co-reactant, etchant, by-product or radical that it may meet. Such reactions run where doses overlap, and are only analogues of those on a surface. The reaction was listed by rule, so the same pair may react faster in another way, and its molecules may never have been made. Each is taken as a monomer, though some, such as BH3 and many of Al's, dimerise. Formulas show which atoms are joined, and no multiple bonds.", "method": {"program": "PySCF 2.15.1, in Gaussian basis sets with density fitting. Elements beyond Kr have scalar-relativistic core potentials, and lighter ones no relativity.", "search": "The learned potential OrbMol-v2 searched each molecule's shapes, conformers and spins. It sought the path from random guesses with the bonds half made, and by drawing the free molecules together, and followed each saddle down on both sides. Isomers of one complex are taken to interconvert freely.", "structures": "The lowest few forms of each molecule and the lowest path's saddles were relaxed in ωB97X-D3(BJ), in def2-TZVP with def2-SVP on C and H. So were that path's intermediates, and the reactants' complex and the deepest one where the potential binds them by over 34 kJ/mol, in one whole spin. That functional also gave the harmonic vibrations (by finite differences), the dipoles, the Mayer bond orders and the Hirshfeld charges, whose free atoms are spherical, spin-restricted Hartree–Fock ones.", "energies": "Single points on those structures in def2-TZVPD, with no counterpoise correction. ωB97M-V is the main method, and each molecule has the spin that is lowest in it. Open shells are unrestricted, and so is a singlet saddle, pair's complex or molecule with a partly filled d shell, where ωB97X-D3(BJ) finds that lower. Those states were tested for stability only in that functional, from which the others start. The d⁰ molecules of Cr, Ru and Os were tested too, unless a doubt says otherwise, but are taken as open shells only where all four functionals prefer that by 8 kJ/mol or more, since exact exchange favours it. Other singlet molecules are restricted and untested. r²SCAN has no exact exchange, and usually puts barriers too low. Spin–orbit coupling is left out, but for the levels of free O, OH and halogen atoms, which are from separate first-order PBE0 runs in our DFT code.", "thermal_terms": "Ideal gases at 1 bar, of rigid rotors with unscaled harmonic vibrations, each in one conformer. The entropy of modes under about 100 cm⁻¹ is damped by Grimme's formula. All the methods share these terms.", "rates": "Transition-state theory from the free reactants over each saddle, with Eckart's tunnelling. That is in series with their meeting, as hard spheres 5 Å across, and with the products' parting, by detailed balance with such a meeting (or for a single product, with its falling apart at kT/h). They're forward rates, in the limit of high pressure, with any complex in a steady state. An error of 10 kJ/mol changes one eightfold at 300 °C. The shared entropies' error can be tenfold too, and isn't in the spread."}, "known_errors": ["Against measurements on small molecules, ωB97M-V missed three of our five marks. Its reaction enthalpies are off by 7 kJ/mol on average (8%) in 27 cases with no transition metal, which passed, and by 20 (24%) in 14 with one, which missed. Its 16 rates of abstraction are off threefold on average, which passed. Its 12 other rates are off twentyfold, and their changes between like cases by 106%, which missed. The worst are its only two of transition metals: Ti(NMe2)4 with NH3 is ten million times too slow, for no known reason, and Fe(CO)4 with H2, which changes spin, 20,000 times too fast. Its 20 activation energies are off by 7 kJ/mol (42%), which missed. In that order CCSD(T), which lacks that Ti case, is off by 6%, 16%, elevenfold, eightfold and 21%. Four more cases have no calculated rate. Nearly all the rates are of silanes and germanes, and none is of Mo, W, Ru, Rh or Ir, nor of an exchange between centres, a silylation, an addition to an oxo or a transfer of O.", "In 47 random cases with a rate, most of them small, a separate search from other random starts gave one over ten times higher in 1 (2%), by 300,000 times, and over ten times lower in 2.", "DFT refines only the potential's lowest saddle for a stage, unless that fails. "], "molecules": {"Ir(acac)(cod)": {"spin": "singlet", "reacting_bonds": ["C–H 1.10 Å, order 0.95"], "charges_e": ["Ir +0.20", "C -0.11"], "dipole_D": 1.87, "symmetry_number": 2}, "CH3": {"spin": "doublet", "dipole_D": 0.0, "symmetry_number": 6}, "Ir(CH3C(O)CHC(CH2)O)(cod)": {"spin": "doublet", "charges_e": ["Ir +0.20"], "dipole_D": 2.24, "symmetry_number": 1}, "CH4": {"spin": "singlet", "reacting_bonds": ["C–H 1.10 Å, order 1.00"], "dipole_D": 0.0, "symmetry_number": 12}}, "reaction_enthalpy_at_298_K_kJ_mol": {"ωB97M-V": -44.1, "PW6B95-D3(BJ)": -53.3, "PBE0-D3(BJ)": -48.2, "r²SCAN-D4": -50.3, "range": "9.2 kJ/mol, 19% of their mean size", "signs": "agree"}, "of_which_zero_point_kJ_mol": 4.9, "reaction_entropy_at_298_K_J_mol_K": -7.0, "ωB97M-V_reaction_free_energy_at_1_bar_kJ_mol": {"100 °C": -41.6, "200 °C": -41.1, "300 °C": -40.6, "400 °C": -40.0}, "paths": [{"whole_spin": "doublet", "tries": 224, "path": "The lowest found. A lower one may exist.", "stages": [{"saddle_between": "the reactants' complex and the products' complex, by descents on the potential, whose saddle is like this one", "imaginary_mode_cm-1": "1648i", "enthalpy_over_the_free_reactants_at_298_K_kJ_mol": {"ωB97M-V": 39.6, "PW6B95-D3(BJ)": 27.9, "PBE0-D3(BJ)": 22.7, "r²SCAN-D4": 20.9, "range": "18.7 kJ/mol, 67% of their mean size", "signs": "agree"}, "of_which_zero_point_kJ_mol": -2.5, "entropy_at_298_K_J_mol_K": -126.6, "parting": ["C–H 1.29 Å, order 0.56"], "forming": ["C–H 1.40 Å, order 0.49"], "charge_on_the_first_reactants_atoms_e": -0.02, "spin_on_them": 0.45, "structure_Å": "Ir 0.00 0.00 0.00; C -3.39 -2.68 -0.04; H -3.80 -2.36 0.93; H -4.16 -2.97 -0.77; H -2.77 -3.77 0.25; C -2.33 -1.78 -0.55; O -1.62 -1.21 0.35; C -2.13 -1.69 -1.94; H -2.82 -2.24 -2.57; C -1.13 -0.96 -2.59; C -1.06 -0.96 -4.10; H -1.83 -1.60 -4.55; H -1.18 0.07 -4.46; H -0.07 -1.31 -4.41; O -0.22 -0.25 -2.03; C -0.11 0.80 1.93; H -1.14 0.73 2.29; C 0.65 -0.40 1.93; H 0.13 -1.30 2.30; C 2.16 -0.48 2.01; H 2.52 -0.27 3.04; H 2.45 -1.52 1.78; C 2.84 0.46 1.00; H 3.06 1.44 1.45; H 3.81 0.04 0.70; C 1.97 0.66 -0.24; H 2.37 0.24 -1.17; C 1.06 1.75 -0.39; H 0.84 2.07 -1.41; C 0.80 2.80 0.67; H 1.63 3.53 0.72; H -0.09 3.37 0.35; C 0.53 2.19 2.06; H -0.14 2.84 2.63; H 1.46 2.11 2.64; C -2.03 -4.92 0.58; H -1.89 -5.42 -0.38; H -1.12 -4.49 1.01; H -2.66 -5.46 1.30"}], "lowest_complexes_found": [{"what": "the reactants' complex", "enthalpy_over_the_free_reactants_at_298_K_kJ_mol": {"ωB97M-V": -75.9, "PW6B95-D3(BJ)": -68.6, "PBE0-D3(BJ)": -72.2, "r²SCAN-D4": -70.9, "range": "7.3 kJ/mol, 10% of their mean size", "signs": "agree"}, "entropy_at_298_K_J_mol_K": -148.3, "parting": ["C–H 1.10 Å, order 0.95"], "forming": ["C–H 4.45 Å, order 0.00"], "other_bonds_between_the_two": ["Ir–C 2.15 Å, order 0.91"], "charge_on_the_first_reactants_atoms_e": 0.15, "spin_on_them": 0.79}]}], "rates": {"°C": [100, 200, 300, 400], "log10_rate_constant_cm3_per_molecule_and_s": {"ωB97M-V": [-17.8, -16.9, -16.2, -15.7], "PW6B95-D3(BJ)": [-16.2, -15.6, -15.1, -14.8], "PBE0-D3(BJ)": [-15.5, -15.1, -14.7, -14.4], "r²SCAN-D4": [-15.3, -14.9, -14.5, -14.2], "range": [2.5, 2.0, 1.7, 1.5]}, "ωB97M-V_log10_chance_per_collision": [-8.6, -7.7, -7.1, -6.6], "ωB97M-V_limited_at_300_°C_by": "a saddle", "ωB97M-V_tunnelling_factor_at_the_highest_saddle": [7.4, 3.2, 2.2, 1.8]}, "run_times": ["search over shapes, conformers and spins, with the learned potential OrbMol-v2, 2 runs (34 to 35 atoms): 185 to 187 s each on 16 vCPUs (AMD EPYC).", "ωB97X-D3(BJ) relaxations and vibrations, and single points in four functionals, in PySCF, 2 runs (34 to 35 atoms): 6,619 to 8,096 s each on 16 vCPUs (AMD EPYC).", "search over shapes, conformers and spins, with the learned potential OrbMol-v2, 2 runs (4 to 5 atoms): 9 to 13 s each on 4 vCPUs (AMD EPYC, Intel Xeon).", "ωB97X-D3(BJ) relaxations and vibrations, and single points in four functionals, in PySCF, 2 runs (4 to 5 atoms): 15 to 17 s each on 4 vCPUs (AMD EPYC).", "search for a reaction's path, with the learned potential OrbMol-v2, 2 runs (39 atoms): 1,635 to 2,510 s each on 16 vCPUs (AMD EPYC).", "ωB97X-D3(BJ) saddle search and vibrations, and single points in four functionals, in PySCF (39 atoms): 20,796 s on 16 vCPUs (Intel Xeon).", "ωB97X-D3(BJ) relaxation of a complex, its vibrations, and single points in four functionals, in PySCF (39 atoms): 19,393 s on 16 vCPUs (AMD EPYC)."]}